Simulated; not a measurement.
{"formula": "Ca2Zr7O16", "space_group": "R-3", "property": "Raman spectrum", "method": {"name": "harmonic modes at Γ, from force constants, Born charges and Raman tensors by perturbation theory in r²SCAN, with Placzek's formula for a powder's areas at 532 nm and 300 K, off resonance", "program": "The DFT code, with our own scripts for the modes, their symmetries and their areas", "known_error": "In our tests on 40 insulators, half of 110 measured Raman lines were met within 1.4%, and nine in ten within 7%; the line of largest area was the one that is measured strongest in 8 of 10 crystals (whose spectra we took from memory), and no efficiency was set against a measured one."}, "notes": ["Strongest means of largest area. Widths aren't calculated, and a narrow line may stand taller.", "Only a few kinds of bond are examined in naming a mode's motion, so it may also stretch others.", "The remaining notes are on the crystal's structure and ground state.", "The gap in r²SCAN is typically 20 to 30% too narrow, by our tests."], "caution": "Some of these results are doubtful; see the notes after them.", "values": {"lines_allowed_by_symmetry": 24, "strongest_line_cm-1": 192, "strongest_line_percent_of_area": 12, "strongest_line_efficiency_1e-9_per_cm_per_sr": 72, "total_efficiency_1e-9_per_cm_per_sr": 590, "lines": [{"frequency_cm-1": 128, "symmetry": "Eg", "area_percent_of_strongest": 12, "kinetic_energy_and_motion": "Zr 89%"}, {"frequency_cm-1": 145, "symmetry": "Ag", "area_percent_of_strongest": 13, "kinetic_energy_and_motion": "O 52%, Ca 36%"}, {"frequency_cm-1": 164, "symmetry": "Eg", "area_percent_of_strongest": 40, "kinetic_energy_and_motion": "Zr 59%, Ca 34%"}, {"frequency_cm-1": 192, "symmetry": "Eg", "area_percent_of_strongest": 100, "kinetic_energy_and_motion": "Ca 50%, O 28%, Zr 22%"}, {"frequency_cm-1": 193, "symmetry": "Ag", "area_percent_of_strongest": 20, "kinetic_energy_and_motion": "Zr 87%"}, {"frequency_cm-1": 202, "symmetry": "Ag", "area_percent_of_strongest": 1, "kinetic_energy_and_motion": "Ca 48%, O 47%"}, {"frequency_cm-1": 218, "symmetry": "Ag", "area_percent_of_strongest": 9, "kinetic_energy_and_motion": "Zr 67%, O 26%"}, {"frequency_cm-1": 218, "symmetry": "Eg", "area_percent_of_strongest": 66, "kinetic_energy_and_motion": "Zr 54%, O 44%"}, {"frequency_cm-1": 280, "symmetry": "Ag", "area_percent_of_strongest": 6, "kinetic_energy_and_motion": "Zr 63%, O 33%"}, {"frequency_cm-1": 290, "symmetry": "Eg", "area_percent_of_strongest": 69, "kinetic_energy_and_motion": "O 75%, Zr 16%"}, {"frequency_cm-1": 307, "symmetry": "Eg", "area_percent_of_strongest": 65, "kinetic_energy_and_motion": "O 69%, Zr 29%"}, {"frequency_cm-1": 314, "symmetry": "Ag", "area_percent_of_strongest": 50, "kinetic_energy_and_motion": "O 89%"}, {"frequency_cm-1": 381, "symmetry": "Ag", "area_percent_of_strongest": 27, "kinetic_energy_and_motion": "O 99%"}, {"frequency_cm-1": 384, "symmetry": "Eg", "area_percent_of_strongest": 1, "kinetic_energy_and_motion": "O 82%, Zr 16%; stretches Zr–O"}, {"frequency_cm-1": 390, "symmetry": "Eg", "area_percent_of_strongest": 76, "kinetic_energy_and_motion": "O 91%"}, {"frequency_cm-1": 430, "symmetry": "Ag", "area_percent_of_strongest": "<1", "kinetic_energy_and_motion": "O 70%, Zr 29%"}, {"frequency_cm-1": 460, "symmetry": "Ag", "area_percent_of_strongest": 27, "kinetic_energy_and_motion": "O 99%; stretches Zr–O"}, {"frequency_cm-1": 469, "symmetry": "Eg", "area_percent_of_strongest": 41, "kinetic_energy_and_motion": "O 96%; stretches Zr–O"}, {"frequency_cm-1": 515, "symmetry": "Ag", "area_percent_of_strongest": 77, "kinetic_energy_and_motion": "O 80%, Zr 20%"}, {"frequency_cm-1": 557, "symmetry": "Eg", "area_percent_of_strongest": 9, "kinetic_energy_and_motion": "O 99%; stretches Zr–O"}, {"frequency_cm-1": 577, "symmetry": "Ag", "area_percent_of_strongest": 12, "kinetic_energy_and_motion": "O 99%; stretches Zr–O"}, {"frequency_cm-1": 599, "symmetry": "Eg", "area_percent_of_strongest": 61, "kinetic_energy_and_motion": "O 98%; stretches Zr–O"}, {"frequency_cm-1": 724, "symmetry": "Eg", "area_percent_of_strongest": 19, "kinetic_energy_and_motion": "O 100%; stretches Zr–O"}, {"frequency_cm-1": 785, "symmetry": "Ag", "area_percent_of_strongest": 21, "kinetic_energy_and_motion": "O 95%; stretches Zr–O"}], "optical_modes_by_where_symmetry_allows_them": {"Raman": "12Ag + 12Eg", "infrared": "12Au + 12Eu"}, "mean_electronic_permittivity": 4.48}, "structure": {"cell": {"a": 6.368, "c": 26.512}, "sites": [["Ca", "6c", 0, 0, 0.3331], ["Zr", "3a", 0, 0, 0], ["Zr", "18f", 0.001, 0.3734, 0.8862], ["O", "6c", 0, 0, 0.2386], ["O", "6c", 0, 0, 0.425], ["O", "18f", 0.0086, 0.2903, 0.9599], ["O", "18f", 0.0142, 0.2906, 0.1361]], "relaxed_in": "r²SCAN", "starting_structure": "a guess, made by putting other elements into another crystal's structure, and relaxing or resizing it with learned potentials"}, "ground_state": {"method": "r²SCAN", "program": "dft", "energy_above_hull_meV_per_atom": 0, "magnetic_order": "none"}, "notes_on_the_results": {"notes": ["The line at 515 cm⁻¹ is 77% as strong as the strongest, so the calculation's error could make them change places.", "A spectrum might not resolve the strongest and the line at 192.7 cm⁻¹. As one line, they would have an efficiency of 86.8 × 10⁻⁹ per cm and steradian, but only vibrations that symmetry makes equal count as one line here.", "For the three strongest lines, the sites with at least 15% of the kinetic energy are: Ca (50%), O3 (22%) and Zr2 (22%) in the Eg line at 192 cm⁻¹; O3 (33%), O2 (25%), Zr2 (20%) and O1 (17%) in the Ag line at 515 cm⁻¹; O3 (45%) and O4 (43%) in the Eg line at 390 cm⁻¹. An element's sites are numbered in the structure's order.", "A separate calculation of its harmonic spectrum, by frozen waves, found no imaginary mode at its own wavevectors."]}, "run_times": {"this_property": ["r²SCAN DFPT Γ-point phonons, permittivity and Born charges with their ground state (25 atoms, 32 k-points, further k-points of its own for the field's response): 47 s on 16 vCPUs (AMD EPYC).", "r²SCAN DFPT Raman tensors and χ⁽²⁾ with their ground state (25 atoms, 3×3×3 k-mesh, further k-points of its own for the field's response): 85 s on 16 vCPUs (AMD EPYC).", "Together these used 35 vCPU-minutes."]}}